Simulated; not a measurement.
{"subject": "Diffusion of P in place of Al, with one Al vacancy, along the Σ5 (310)[001] symmetric tilt boundary of CuAl2 (θ phase)", "series": ["Vacancies, alone or with a guest, diffusing along the Σ5 (310)[001] symmetric tilt boundary of CuAl2 (θ phase), in which the moving element changes", "Diffusion of P in place of Al, with one Al vacancy, along grain boundaries of CuAl2 (θ phase), in which the boundary changes"], "method": "Plane-wave PAW r²SCAN, at a cutoff of 450 eV, with no spin–orbit coupling, zero-point energy, tunnelling or entropy. The periodic cell has 168 sites and one defect, 9.6 Å from its images. Its size is fixed, as are the atoms at its second boundary, 13.4 Å away. The perfect crystal's cell has 96 sites, and meshes that are about as dense. A learned potential proposed the defect's forms and the hops between them, some of several atoms at once, within about 4.5 Å of the boundary. An optimiser of ours then relaxed on r²SCAN's forces the forms that might be lowest, and the forms and saddles of the lowest routes, aiming at 0.03 eV/Å, on 4 k-points and with a Gaussian smearing of 0.25 eV. Those runs had no spin. It passed by those of the host's hops that the potential, corrected by the case's DFT results, put about 0.3 eV or more under their route's top. Hops in which atoms pass from site to site in a ring round the cell, or that take an antisite about half its width from the rest of the defect, were left out. Each relaxed hop was traced from end to end, in steps that move no atom by more than about 1 Å, so a short one may have no points but its ends and its top. No frequencies were calculated. Each energy is a single point on 23 k-points, with a search for lower electronic states, extrapolated from a smearing of 0.15 eV. There the program solves a few k-points and interpolates to the rest, and the search's trials take a coarser mesh. The other methods are such single points on r²SCAN's deciding structures, on 23 k-points, scaled to their own volume of CuAl2: PBEsol (360 eV, lengths × 1.0011) and RPBE (360 eV, lengths × 1.0199). Lengths, charges and moments are r²SCAN's. A route is a chain of hops that carries P on without end, at least partly along the named direction, and its migration barrier is its highest point over that defect's lowest form. A guest and its vacancy or extra atom travel together, within about half the cell's width, so routes on which they part are left out. Of the host's atoms only Al was sent from site to site, so forms and routes with antisites weren't sought, though any that turned up count. They could raise or lower the barrier. Each migration barrier counts from the lowest state in its own cell, so where the boundary binds the mover it can have a higher one than the crystal and still carry more.", "known_errors": "In random cases without a gap, a second search, twice as hard and on another potential, changed the easiest direction's value by 0.03 eV on average (2% of the mean value), and by over 0.1 eV in 4 of 32, and the other direction's by 0.02 eV on average (1% of the mean value), and by over 0.1 eV in 3 of 32. In tests, mostly of metals' grain boundaries, a new search in a cell of about twice the area changed the easiest direction's value by 0.15 eV on average (8% of the mean value), and by over 0.1 eV in 7 of 12, and the other direction's by 0.13 eV on average (6% of the mean value), and by over 0.1 eV in 3 of 11. One ordered boundary or interface at 0 K isn't a real one, which is more disordered and has many routes. ", "lab_check": "Too few measurements could be compared to pass or fail our migration barriers in conducting compounds. The mean error of r²SCAN was 1.56 eV for 3 loosely measured activation energies of guests in films of TiN (205% of their size, with all of ours too high). Such measurements disagree widely, and a film may have open gaps between its grains.", "clean_boundary": {"method": "r²SCAN", "crystal": "θ phase", "sigma": 5, "disorientation_deg": 36.87, "energy_J_m2": 0.273, "excess_volume_A": 0.07, "work_of_separation_J_m2": 2.49, "roomiest_hole_radius_A": 1.96, "roomiest_hole_radius_in_the_bulk_A": 1.85, "repeat_in_coincidence_cells": 1, "found_by": "A search of 829 trials on interatomic potentials, ranked by the learned PET-MAD, varied the grains' slide, the boundary's number of atoms and its repeat, at the crystal's composition. r²SCAN relaxed the lowest candidates, and this is the lowest of those that ended soundly, or the simplest that ties with it."}, "in_the_perfect_crystal": [{"defect": "P in place of Al, with one Al vacancy", "searched": {"PET-MAD": {"starts": 122, "forms": 37, "paths": 229}, "r²SCAN": {"forms": 7, "paths": 2, "further_tops_looked_at": 6}}, "forms": [{"form": "A", "P": {"neighbours_A": {"Cu": [2.34, 2.35], "Al": [2.42, 2.43, 2.44]}, "next_atom_beyond_those_A": 3.18, "Voronoi_volume_A3": 16.7, "from_the_nearest_Al_site_A": 0.93, "Bader_charge_e": -1.66}, "emptiest_Al_site_before_it_was_emptied": {"neighbours_A": {"Cu": [2.56, 2.56, 2.56, 2.56], "Al": [2.7, 2.85, 2.85, 3.07, 3.07, 3.07, 3.07, 3.19, 3.19, 3.19, 3.19]}, "next_atom_beyond_those_A": 4.24, "Voronoi_volume_A3": 15.6}, "nearest_atom_to_that_site_now_A": 2.42, "P_to_that_A": 2.42, "over_the_lowest_form_eV": {"r²SCAN": 0.0}}, {"form": "B", "P": {"neighbours_A": {"Cu": [2.31, 2.42], "Al": [2.38, 2.42, 2.57]}, "next_atom_beyond_those_A": 3.08, "Voronoi_volume_A3": 17.2, "from_the_nearest_Al_site_A": 0.98, "Bader_charge_e": -1.51}, "emptiest_Al_site_before_it_was_emptied": {"neighbours_A": {"Cu": [2.56, 2.56, 2.56, 2.56], "Al": [2.7, 2.85, 2.85, 3.07, 3.07, 3.07, 3.07, 3.19, 3.19, 3.19, 3.19]}, "next_atom_beyond_those_A": 4.24, "Voronoi_volume_A3": 15.6}, "nearest_atom_to_that_site_now_A": 2.18, "P_to_that_A": 2.18, "over_the_lowest_form_eV": {"r²SCAN": 0.18}}, {"form": "C", "P": {"neighbours_A": {"Cu": [2.41, 2.48, 2.56, 2.58], "Al": [2.49, 2.72]}, "next_atom_beyond_those_A": 3.04, "Voronoi_volume_A3": 16.0, "from_the_nearest_Al_site_A": 0.2, "Bader_charge_e": -1.13}, "emptiest_Al_site_before_it_was_emptied": {"neighbours_A": {"Cu": [2.56, 2.56, 2.56, 2.56], "Al": [2.7, 2.85, 2.85, 3.07, 3.07, 3.07, 3.07, 3.19, 3.19, 3.19, 3.19]}, "next_atom_beyond_those_A": 4.24, "Voronoi_volume_A3": 15.6}, "nearest_atom_to_that_site_now_A": 2.54, "P_to_that_A": 2.88, "over_the_lowest_form_eV": {"r²SCAN": 0.23}}, {"form": "D", "P": {"neighbours_A": {"Cu": [2.42, 2.42, 2.58, 2.61], "Al": [2.48, 2.85, 2.89]}, "next_atom_beyond_those_A": 3.03, "Voronoi_volume_A3": 15.4, "from_the_nearest_Al_site_A": 0.14, "Bader_charge_e": -1.12}, "emptiest_Al_site_before_it_was_emptied": {"neighbours_A": {"Cu": [2.56, 2.56, 2.56, 2.56], "Al": [2.7, 2.85, 2.85, 3.07, 3.07, 3.07, 3.07, 3.19, 3.19, 3.19, 3.19]}, "next_atom_beyond_those_A": 4.24, "Voronoi_volume_A3": 15.6}, "nearest_atom_to_that_site_now_A": 2.56, "P_to_that_A": 3.06, "over_the_lowest_form_eV": {"r²SCAN": 0.23}}], "main_hops": [{"hop": 1, "between_forms": ["B", "C"], "atoms_that_move_A": [["P", 2.01]], "P_at_the_top": {"neighbours_A": {"Cu": [2.25], "Al": [2.36, 2.36, 2.65, 2.66]}, "next_atom_beyond_those_A": 3.07, "Voronoi_volume_A3": 18.1, "Bader_charge_e": -1.61}, "top_over_its_two_ends_eV": {"r²SCAN": [0.16, 0.11]}, "top_over_the_lowest_form_eV": {"r²SCAN": 0.33}}, {"hop": 2, "between_forms": ["B", "D"], "atoms_that_move_A": [["Al", 2.8], ["P", 0.98]], "P_at_the_top": {"neighbours_A": {"Cu": [2.38, 2.45], "Al": [2.46, 2.46, 2.49, 2.63]}, "next_atom_beyond_those_A": 3.0, "Voronoi_volume_A3": 16.0, "Bader_charge_e": -1.69}, "top_over_its_two_ends_eV": {"r²SCAN": [0.74, 0.69]}, "top_over_the_lowest_form_eV": {"r²SCAN": 0.92}}], "lowest_route_in_any_direction": {"hops_in_a_repeat": 8, "repeat_A": 4.8, "highest_hop": 2, "migration_barrier_eV": {"r²SCAN": 0.92, "PBEsol": 0.83, "RPBE": 0.81}}}], "at_the_boundary": [{"defect": "P in place of Al, with one Al vacancy", "searched": {"PET-MAD": {"starts": 696, "forms": 394, "paths": 830}, "r²SCAN": {"forms": 24, "paths": 16, "further_tops_looked_at": 31}}, "forms": [{"form": "A", "P": {"height_A": 0.0, "neighbours_A": {"Al": [2.41, 2.51, 2.51, 2.52, 2.53, 2.53]}, "next_atom_beyond_those_A": 3.15, "Voronoi_volume_A3": 16.5, "from_the_nearest_Al_site_A": 1.44, "Bader_charge_e": -2.38}, "emptiest_Al_site_before_it_was_emptied": {"height_A": 0.0, "neighbours_A": {"Cu": [2.38, 2.38, 2.38, 2.38]}, "next_atom_beyond_those_A": 2.66, "Voronoi_volume_A3": 13.7}, "nearest_atom_to_that_site_now_A": 1.85, "P_to_that_A": 4.26, "over_the_lowest_form_eV": {"r²SCAN": 0.0}}, {"form": "B", "P": {"height_A": 0.0, "neighbours_A": {"Al": [2.41, 2.5, 2.51, 2.51, 2.54, 2.54]}, "next_atom_beyond_those_A": 3.15, "Voronoi_volume_A3": 16.5, "from_the_nearest_Al_site_A": 1.43, "Bader_charge_e": -2.38}, "emptiest_Al_site_before_it_was_emptied": {"height_A": 0.0, "neighbours_A": {"Cu": [2.38, 2.38, 2.38, 2.38]}, "next_atom_beyond_those_A": 2.66, "Voronoi_volume_A3": 13.7}, "nearest_atom_to_that_site_now_A": 1.87, "P_to_that_A": 4.27, "over_the_lowest_form_eV": {"r²SCAN": 0.0}}, {"form": "C", "P": {"height_A": 0.0, "neighbours_A": {"Al": [2.36, 2.49, 2.49, 2.51, 2.51], "Cu": [2.52]}, "next_atom_beyond_those_A": 3.4, "Voronoi_volume_A3": 15.8, "from_the_nearest_Al_site_A": 0.99, "Bader_charge_e": -2.18}, "emptiest_Al_site_before_it_was_emptied": {"height_A": 0.0, "neighbours_A": {"Cu": [2.38, 2.38, 2.38, 2.38]}, "next_atom_beyond_those_A": 2.66, "Voronoi_volume_A3": 13.7}, "nearest_atom_to_that_site_now_A": 2.27, "P_to_that_A": 2.85, "over_the_lowest_form_eV": {"r²SCAN": 0.23}}, {"form": "D", "P": {"height_A": 0.01, "neighbours_A": {"Al": [2.36, 2.48, 2.48, 2.51, 2.51], "Cu": [2.56]}, "next_atom_beyond_those_A": 3.38, "Voronoi_volume_A3": 15.8, "from_the_nearest_Al_site_A": 1.03, "Bader_charge_e": -2.18}, "emptiest_Al_site_before_it_was_emptied": {"height_A": 0.0, "neighbours_A": {"Cu": [2.38, 2.38, 2.38, 2.38]}, "next_atom_beyond_those_A": 2.66, "Voronoi_volume_A3": 13.7}, "nearest_atom_to_that_site_now_A": 2.26, "P_to_that_A": 2.86, "over_the_lowest_form_eV": {"r²SCAN": 0.28}}, {"form": "E", "P": {"height_A": 3.51, "neighbours_A": {"Cu": [2.4, 2.4, 2.48, 2.48], "Al": [2.47]}, "next_atom_beyond_those_A": 2.86, "Voronoi_volume_A3": 14.9, "from_the_nearest_Al_site_A": 0.02, "Bader_charge_e": -1.08}, "emptiest_Al_site_before_it_was_emptied": {"height_A": 0.0, "neighbours_A": {"Al": [2.66, 2.66, 2.85, 2.85, 2.99, 3.07, 3.07], "Cu": [2.83, 2.83, 2.83, 2.83]}, "next_atom_beyond_those_A": 3.35, "Voronoi_volume_A3": 17.2}, "nearest_atom_to_that_site_now_A": 2.26, "P_to_that_A": 4.79, "over_the_lowest_form_eV": {"r²SCAN": 0.75}}, {"form": "F", "P": {"height_A": 0.06, "neighbours_A": {"Al": [2.41, 2.42, 2.43, 2.46, 2.74]}, "next_atom_beyond_those_A": 3.13, "Voronoi_volume_A3": 17.1, "from_the_nearest_Al_site_A": 0.84, "Bader_charge_e": -2.18}, "emptiest_Al_site_before_it_was_emptied": {"height_A": 2.27, "neighbours_A": {"Cu": [2.52, 2.52, 2.54, 2.54], "Al": [2.64, 2.83, 2.83, 2.85, 3.11, 3.13, 3.13, 3.13]}, "next_atom_beyond_those_A": 3.27, "Voronoi_volume_A3": 15.4}, "nearest_atom_to_that_site_now_A": 2.52, "P_to_that_A": 2.97, "over_the_lowest_form_eV": {"r²SCAN": 0.98}}, {"form": "G", "P": {"height_A": 3.54, "neighbours_A": {"Cu": [2.39, 2.43, 2.48, 2.54], "Al": [2.48, 2.73]}, "next_atom_beyond_those_A": 3.13, "Voronoi_volume_A3": 15.6, "from_the_nearest_Al_site_A": 0.08, "Bader_charge_e": -1.11}, "emptiest_Al_site_before_it_was_emptied": {"height_A": 2.27, "neighbours_A": {"Cu": [2.52, 2.52, 2.54, 2.54], "Al": [2.64, 2.83, 2.83, 2.85, 3.11, 3.13, 3.13, 3.13]}, "next_atom_beyond_those_A": 3.27, "Voronoi_volume_A3": 15.4}, "nearest_atom_to_that_site_now_A": 2.4, "P_to_that_A": 2.78, "over_the_lowest_form_eV": {"r²SCAN": 1.3}}, {"form": "H", "P": {"height_A": 0.04, "neighbours_A": {"Al": [2.42, 2.43, 2.48, 2.5, 2.78, 2.84]}, "next_atom_beyond_those_A": 3.29, "Voronoi_volume_A3": 16.5, "from_the_nearest_Al_site_A": 0.61, "Bader_charge_e": -2.06}, "emptiest_Al_site_before_it_was_emptied": {"height_A": 3.62, "neighbours_A": {"Cu": [2.54, 2.54, 2.56, 2.56], "Al": [2.68, 2.83, 2.83, 3.04, 3.04, 3.06, 3.06, 3.15, 3.18, 3.27]}, "next_atom_beyond_those_A": 3.62, "Voronoi_volume_A3": 15.6}, "nearest_atom_to_that_site_now_A": 2.58, "P_to_that_A": 3.65, "over_the_lowest_form_eV": {"r²SCAN": 1.37}}, {"form": "I", "P": {"height_A": 3.53, "neighbours_A": {"Cu": [2.38, 2.46, 2.54, 2.61], "Al": [2.5, 2.67, 2.83]}, "next_atom_beyond_those_A": 3.17, "Voronoi_volume_A3": 15.8, "from_the_nearest_Al_site_A": 0.14}, "emptiest_Al_site_before_it_was_emptied": {"height_A": 4.22, "neighbours_A": {"Cu": [2.55, 2.55, 2.56, 2.56], "Al": [2.7, 2.86, 2.86, 3.05, 3.05, 3.06, 3.06, 3.13, 3.13, 3.2, 3.23]}, "next_atom_beyond_those_A": 4.2, "Voronoi_volume_A3": 15.4}, "nearest_atom_to_that_site_now_A": 2.5, "P_to_that_A": 2.97, "over_the_lowest_form_eV": {"r²SCAN": 1.41}}, {"form": "J", "P": {"height_A": 1.54, "neighbours_A": {"Cu": [2.33, 2.33, 2.7, 2.85], "Al": [2.37, 2.4, 2.54, 2.69]}, "next_atom_beyond_those_A": 3.61, "Voronoi_volume_A3": 15.5, "from_the_nearest_Al_site_A": 1.7, "Bader_charge_e": -1.72}, "emptiest_Al_site_before_it_was_emptied": {"height_A": 0.0, "neighbours_A": {"Al": [2.66, 2.66, 2.85, 2.85, 2.99, 3.07, 3.07], "Cu": [2.83, 2.83, 2.83, 2.83]}, "next_atom_beyond_those_A": 3.35, "Voronoi_volume_A3": 17.2}, "nearest_atom_to_that_site_now_A": 2.28, "P_to_that_A": 4.39, "over_the_lowest_form_eV": {"r²SCAN": 1.54}}], "main_hops": [{"hop": 1, "between_forms": ["D", "C"], "atoms_that_move_A": [["P", 1.87]], "P_at_the_top": {"height_A": 0.0, "neighbours_A": {"Cu": [2.36, 2.64], "Al": [2.48, 2.48, 2.64, 2.65, 2.79]}, "next_atom_beyond_those_A": 3.04, "Voronoi_volume_A3": 14.8, "Bader_charge_e": -1.9}, "top_over_its_two_ends_eV": {"r²SCAN": [0.24, 0.29]}, "top_over_the_lowest_form_eV": {"r²SCAN": 0.52}}, {"hop": 2, "between_forms": ["F", "H"], "atoms_that_move_A": [["Al", 2.53]], "Al_at_the_top": {"height_A": 2.7, "neighbours_A": {"Cu": [2.35, 2.37]}, "next_atom_beyond_those_A": 2.81, "Voronoi_volume_A3": 18.6, "Bader_charge_e": 1.35}, "top_over_its_two_ends_eV": {"r²SCAN": [0.64, 0.25]}, "top_over_the_lowest_form_eV": {"r²SCAN": 1.62}}, {"hop": 3, "between_forms": ["one that isn't listed", "H"], "atoms_that_move_A": [["Al", 2.55]], "Al_at_the_top": {"height_A": 2.7, "neighbours_A": {"Cu": [2.35, 2.37]}, "next_atom_beyond_those_A": 2.81, "Voronoi_volume_A3": 18.7, "Bader_charge_e": 1.36}, "top_over_the_lowest_form_eV": {"r²SCAN": 1.63}}, {"hop": 4, "between_forms": ["E", "J"], "atoms_that_move_A": [["Al", 2.68], ["P", 2.14]], "P_at_the_top": {"height_A": 1.63, "neighbours_A": {"Cu": [2.29, 2.3, 2.67, 2.69], "Al": [2.29, 2.39, 2.59, 2.62]}, "next_atom_beyond_those_A": 3.85, "Voronoi_volume_A3": 13.6, "Bader_charge_e": -1.79}, "top_over_its_two_ends_eV": {"r²SCAN": [1.36, 0.57]}, "top_over_the_lowest_form_eV": {"r²SCAN": 2.11}}, {"hop": 5, "between_forms": ["one that isn't listed", "one that isn't listed"], "atoms_that_move_A": [["Al", 3.27], ["Al", 1.63]], "Al_at_the_top": {"height_A": 1.99, "neighbours_A": {"Cu": [2.45, 2.47, 3.01], "P": [2.51], "Al": [2.54, 2.78, 2.87, 3.07]}, "next_atom_beyond_those_A": 3.28, "Voronoi_volume_A3": 17.8}, "top_over_the_lowest_form_eV": {"r²SCAN": 2.18}}, {"hop": 6, "between_forms": ["G", "I"], "atoms_that_move_A": [["Al", 3.11]], "Al_at_the_top": {"height_A": 3.65, "neighbours_A": {"Cu": [2.4, 2.41, 2.82, 2.98], "P": [2.47], "Al": [2.51, 2.66]}, "next_atom_beyond_those_A": 3.22, "Voronoi_volume_A3": 18.0}, "top_over_its_two_ends_eV": {"r²SCAN": [0.95, 0.83]}, "top_over_the_lowest_form_eV": {"r²SCAN": 2.25}}], "lowest_route_along_[001]": {"hops_in_a_repeat": 7, "repeat_A": {"[001]": 4.8, "[1-30]": 0.0}, "highest_hop": 3, "migration_barrier_eV": {"r²SCAN": 1.63, "PBEsol": 1.46, "RPBE": 1.38}}, "lowest_route_along_[1-30]": {"hops_in_a_repeat": 22, "repeat_A": {"[001]": 2.4, "[1-30]": 9.49}, "highest_hop": 6, "migration_barrier_eV": {"r²SCAN": 2.25, "PBEsol": 2.08, "RPBE": 1.96}}}], "result": {"in the perfect crystal": {"migration_barrier_eV": {"r²SCAN": 0.92, "PBEsol": 0.83, "RPBE": 0.81}}, "along [001]": {"migration_barrier_eV": {"r²SCAN": 1.63, "PBEsol": 1.46, "RPBE": 1.38}}, "along [1-30]": {"migration_barrier_eV": {"r²SCAN": 2.25, "PBEsol": 2.08, "RPBE": 1.96}}, "segregation_energy_eV_negative_if_bound": {"r²SCAN": -1.39, "PBEsol": -1.36, "RPBE": -1.26}, "easiest_top_over_the_lowest_state_in_the_perfect_crystal_eV": {"r²SCAN": 0.24, "PBEsol": 0.1, "RPBE": 0.12}, "easiest_direction_less_the_perfect_crystal_eV": {"r²SCAN": 0.71, "PBEsol": 0.63, "RPBE": 0.57}, "agreement": "The methods agree on the sign. In r²SCAN, PBEsol and RPBE the migration barrier is higher along the boundary. They span 0.14 eV, or 20% of the largest.", "with_the_segregation_energy_counted": {"about": "That difference plus the segregation energy is the change in the activation energy of the flux that this defect carries, while it's dilute and in equilibrium with the perfect crystal. A strongly bound one soon fills its sites, and then gains less. Another defect may carry more.", "easiest_direction_less_the_perfect_crystal_eV": {"r²SCAN": -0.68, "PBEsol": -0.73, "RPBE": -0.69}, "agreement": "The methods agree on the sign. In r²SCAN, PBEsol and RPBE that flux has a lower activation energy along the boundary. They span 0.05 eV, or 7% of the largest."}, "log10_rates": {"about": "The common logarithm of (kT/h) exp(−E/kT), per second, with that migration barrier as E. The prefactor is assumed, and entropies and correlation are left out, so it may be off by a few powers of ten. It's for a defect that is already there.", "at_100_C": {"easiest direction": {"r²SCAN": -9.1, "PBEsol": -6.8, "RPBE": -5.7, "spread": 3.4}, "perfect crystal": {"r²SCAN": 0.5, "PBEsol": 1.7, "RPBE": 2.0, "spread": 1.5}}, "at_400_C": {"easiest direction": {"r²SCAN": 0.9, "PBEsol": 2.2, "RPBE": 2.8, "spread": 1.9}, "perfect crystal": {"r²SCAN": 6.3, "PBEsol": 6.9, "RPBE": 7.1, "spread": 0.8}}}}, "structures": {"of": "P in place of Al, with one Al vacancy, at the boundary, relaxed in r²SCAN", "cell_A": [[9.5995, 0.0, 0.0], [-2.3999, 9.4891, 0.0], [0.0, 0.0, 26.7024]], "boundary_at_z_A": 13.35, "symbols": "Cu Cu Cu Cu Cu Cu Cu Cu Cu Cu Cu Cu Al Al Al Al Al Al Al Al Al Al Al Al Al Al Al Al Cu Cu Cu Cu Cu Cu Cu Cu Cu Cu Cu Cu Cu Cu Cu Cu Cu Cu Cu Cu Cu Cu Cu Cu Cu Cu Cu Cu Cu Cu Cu Cu Cu Cu Cu Cu Cu Cu Cu Cu Cu Cu Cu Cu Al Al Al Al Al Al Al Al Al Al Al Al Al Al Al Al Al Al Al Al Al Al Al Al Al Al Al Al Al Al Al Al Al Al Al Al Al Al Al Al Al Al Al Al Al Al Al Al Al Al Al Al Al Al Al Al Al Al Al Al Al Al Al Al Al Al Al Al Al Al Al Al Al Al Al Al Al Al Al Al Al Al Al Al Al Al Al Al Al Al Al Al Al Al P", "lowest_form_A": [[1.2, 1.06, 0.0], [3.6, 1.06, 0.0], [5.97, 4.74, 1.99], [3.63, 4.74, 1.99], [3.63, 4.74, 24.72], [5.97, 4.74, 24.72], [6.0, 1.06, 0.0], [8.4, 1.06, 0.0], [10.77, 4.74, 1.99], [8.43, 4.74, 1.99], [8.43, 4.74, 24.72], [10.77, 4.74, 24.72], [4.8, 6.38, 0.0], [4.8, 3.39, 0.0], [2.4, 5.23, 0.0], [2.4, 8.3, 0.0], [4.8, 8.8, 1.51], [2.4, 2.55, 1.64], [2.4, 2.55, 25.06], [4.8, 8.8, 25.19], [9.6, 6.38, 0.0], [9.6, 3.39, 0.0], [7.2, 5.23, 0.0], [7.2, 8.3, 0.0], [9.6, 8.8, 1.51], [7.2, 2.55, 1.64], [7.2, 2.55, 25.06], [9.6, 8.8, 25.19], [6.0, 8.56, 3.8], [3.6, 8.57, 3.8], [1.2, 2.83, 5.75], [3.6, 2.83, 5.74], [3.59, 6.66, 7.61], [5.99, 6.66, 7.64], [3.59, 0.93, 9.59], [1.19, 0.93, 9.59], [3.56, 4.79, 11.28], [1.2, 4.74, 11.39], [5.99, 8.38, 13.35], [3.59, 8.42, 13.35], [1.2, 4.74, 15.31], [3.56, 4.8, 15.43], [1.19, 0.93, 17.12], [3.59, 0.93, 17.12], [5.99, 6.66, 19.06], [3.59, 6.67, 19.09], [3.6, 2.83, 20.96], [1.2, 2.83, 20.96], [3.6, 8.57, 22.9], [6.0, 8.56, 22.9], [10.79, 8.56, 3.8], [8.4, 8.56, 3.8], [6.0, 2.83, 5.76], [8.4, 2.83, 5.76], [8.39, 6.65, 7.64], [10.79, 6.65, 7.62], [8.39, 0.93, 9.6], [6.0, 0.95, 9.64], [8.38, 4.71, 11.49], [6.0, 4.68, 11.42], [10.82, 8.33, 13.35], [8.4, 8.39, 13.35], [6.0, 4.68, 15.28], [8.38, 4.71, 15.22], [6.0, 0.95, 17.06], [8.39, 0.94, 17.11], [10.78, 6.65, 19.09], [8.39, 6.65, 19.06], [8.4, 2.83, 20.95], [6.0, 2.83, 20.95], [8.41, 8.56, 22.9], [10.8, 8.56, 22.9], [4.8, 0.73, 2.25], [2.4, 6.95, 2.28], [4.8, 3.12, 3.53], [4.8, 6.3, 3.62], [2.4, 1.31, 4.09], [2.4, 4.5, 4.22], [2.4, 6.93, 5.38], [4.8, 0.59, 5.49], [4.8, 5.08, 6.02], [4.8, 8.3, 6.07], [2.4, 1.2, 7.33], [2.39, 4.41, 7.35], [2.4, 8.89, 7.94], [4.8, 2.55, 7.99], [4.8, 5.0, 9.13], [4.79, 8.19, 9.28], [2.39, 3.19, 9.75], [2.37, 6.38, 9.82], [4.77, 2.5, 11.17], [2.42, 8.72, 11.13], [4.8, 6.92, 11.72], [2.4, 0.46, 11.76], [2.37, 6.05, 13.35], [4.63, 4.29, 13.35], [2.4, 0.46, 14.94], [4.8, 6.92, 14.99], [2.42, 8.73, 15.58], [4.77, 2.5, 15.54], [2.37, 6.38, 16.89], [2.38, 3.19, 16.96], [4.79, 8.19, 17.43], [4.8, 5.0, 17.57], [4.8, 2.55, 18.71], [2.39, 8.89, 18.77], [2.39, 4.41, 19.35], [2.4, 1.2, 19.38], [4.8, 8.3, 20.64], [4.8, 5.08, 20.69], [4.8, 0.59, 21.21], [2.4, 6.94, 21.32], [2.4, 4.5, 22.48], [2.4, 1.31, 22.62], [4.8, 6.3, 23.08], [4.8, 3.12, 23.17], [2.4, 6.95, 24.42], [4.8, 0.73, 24.45], [9.6, 0.73, 2.25], [7.2, 6.95, 2.28], [9.6, 3.12, 3.53], [9.6, 6.3, 3.63], [7.2, 1.31, 4.09], [7.2, 4.5, 4.23], [7.2, 6.93, 5.4], [9.6, 0.59, 5.48], [9.59, 5.07, 6.02], [9.59, 8.29, 6.07], [7.2, 1.2, 7.34], [7.2, 4.41, 7.37], [7.2, 8.9, 7.9], [9.6, 2.56, 8.0], [9.58, 4.99, 9.2], [9.6, 8.18, 9.29], [7.21, 3.2, 9.78], [7.19, 6.31, 9.88], [9.58, 2.55, 11.14], [7.15, 8.72, 11.09], [9.59, 6.89, 11.71], [7.17, 0.71, 11.91], [7.36, 3.24, 13.35], [7.21, 6.08, 13.35], [11.2, 3.32, 13.35], [9.57, 1.07, 13.35], [7.17, 0.71, 14.8], [9.58, 6.89, 14.99], [7.15, 8.72, 15.61], [9.58, 2.55, 15.56], [7.19, 6.31, 16.83], [7.21, 3.2, 16.92], [9.6, 8.18, 17.42], [9.58, 4.99, 17.51], [9.6, 2.56, 18.7], [7.19, 8.9, 18.8], [7.2, 4.41, 19.33], [7.19, 1.2, 19.37], [9.59, 8.29, 20.64], [9.59, 5.07, 20.69], [9.6, 0.59, 21.22], [7.19, 6.94, 21.3], [7.2, 4.5, 22.48], [7.2, 1.31, 22.61], [9.6, 6.3, 23.08], [9.6, 3.12, 23.17], [7.2, 6.95, 24.42], [9.6, 0.73, 24.45], [3.6, 1.99, 13.35]], "top_of_the_easiest_route_A": [[1.2, 1.06, 0.0], [3.6, 1.06, 0.0], [5.97, 4.74, 1.99], [3.63, 4.74, 1.99], [3.63, 4.74, 24.72], [5.97, 4.74, 24.72], [6.0, 1.06, 0.0], [8.4, 1.06, 0.0], [10.77, 4.74, 1.99], [8.43, 4.74, 1.99], [8.43, 4.74, 24.72], [10.77, 4.74, 24.72], [4.8, 6.38, 0.0], [4.8, 3.39, 0.0], [2.4, 5.23, 0.0], [2.4, 8.3, 0.0], [4.8, 8.8, 1.51], [2.4, 2.55, 1.64], [2.4, 2.55, 25.06], [4.8, 8.8, 25.19], [9.6, 6.38, 0.0], [9.6, 3.39, 0.0], [7.2, 5.23, 0.0], [7.2, 8.3, 0.0], [9.6, 8.8, 1.51], [7.2, 2.55, 1.64], [7.2, 2.55, 25.06], [9.6, 8.8, 25.19], [5.98, 8.57, 3.79], [3.59, 8.57, 3.79], [1.17, 2.83, 5.75], [3.56, 2.83, 5.76], [3.56, 6.65, 7.59], [5.96, 6.64, 7.63], [3.55, 0.83, 9.51], [1.17, 0.86, 9.52], [3.58, 5.14, 11.33], [1.26, 4.77, 11.25], [6.02, 8.45, 13.38], [3.62, 8.42, 13.37], [1.21, 4.82, 15.39], [3.59, 4.83, 15.41], [1.22, 0.93, 17.14], [3.61, 0.95, 17.14], [6.01, 6.67, 19.07], [3.61, 6.68, 19.1], [3.61, 2.84, 20.96], [1.22, 2.84, 20.97], [3.61, 8.57, 22.91], [6.0, 8.57, 22.91], [10.78, 8.57, 3.78], [8.38, 8.56, 3.79], [5.96, 2.83, 5.77], [8.36, 2.82, 5.75], [8.36, 6.62, 7.62], [10.75, 6.62, 7.56], [8.35, 0.92, 9.56], [5.94, 0.97, 9.61], [8.4, 4.66, 11.52], [5.97, 4.67, 11.46], [10.84, 8.4, 13.34], [8.42, 8.45, 13.35], [6.01, 4.73, 15.22], [8.4, 4.7, 15.17], [6.03, 0.95, 17.16], [8.41, 0.94, 17.16], [10.81, 6.67, 19.1], [8.41, 6.67, 19.07], [8.41, 2.85, 20.96], [6.02, 2.85, 20.96], [8.41, 8.57, 22.91], [10.8, 8.57, 22.91], [4.8, 0.74, 2.24], [2.4, 6.95, 2.27], [4.78, 3.11, 3.54], [4.8, 6.31, 3.61], [2.38, 1.31, 4.09], [2.38, 4.49, 4.22], [2.37, 6.93, 5.36], [4.77, 0.59, 5.47], [4.78, 5.08, 6.0], [4.77, 8.29, 6.06], [2.36, 1.16, 7.29], [2.36, 4.4, 7.35], [2.36, 8.86, 7.89], [4.74, 2.56, 8.01], [4.78, 5.03, 9.14], [4.75, 8.2, 9.24], [3.73, 2.9, 10.66], [2.3, 6.45, 9.76], [2.41, 8.76, 11.11], [4.96, 7.04, 11.71], [2.39, 0.54, 11.73], [2.39, 6.09, 13.39], [4.49, 4.08, 13.3], [4.94, 1.18, 13.28], [2.44, 0.61, 14.9], [4.84, 6.95, 15.01], [2.42, 8.81, 15.59], [4.83, 2.58, 15.69], [2.39, 6.43, 16.89], [2.4, 3.21, 16.96], [4.82, 8.2, 17.44], [4.82, 5.03, 17.56], [4.82, 2.58, 18.72], [2.41, 8.91, 18.81], [2.41, 4.42, 19.36], [2.42, 1.22, 19.4], [4.82, 8.3, 20.65], [4.82, 5.09, 20.69], [4.81, 0.61, 21.24], [2.41, 6.95, 21.33], [2.41, 4.51, 22.48], [2.41, 1.32, 22.62], [4.81, 6.31, 23.08], [4.81, 3.12, 23.18], [2.41, 6.95, 24.43], [4.8, 0.73, 24.46], [9.59, 0.73, 2.25], [7.19, 6.95, 2.28], [9.58, 3.12, 3.53], [9.59, 6.31, 3.61], [7.18, 1.32, 4.09], [7.18, 4.48, 4.22], [7.17, 6.92, 5.38], [9.58, 0.6, 5.46], [9.54, 5.07, 5.98], [9.56, 8.27, 6.03], [7.14, 1.2, 7.33], [7.17, 4.38, 7.4], [7.15, 8.87, 7.86], [9.56, 2.53, 7.98], [9.54, 4.97, 9.15], [9.55, 8.11, 9.27], [7.15, 3.18, 9.82], [7.18, 6.28, 9.88], [9.68, 2.55, 10.94], [7.19, 8.72, 11.08], [9.6, 6.89, 11.73], [7.23, 0.67, 11.82], [7.16, 3.19, 13.34], [7.22, 6.14, 13.34], [10.06, 3.83, 13.32], [9.56, 1.16, 13.31], [7.23, 0.71, 14.88], [9.58, 6.94, 14.99], [7.22, 8.76, 15.61], [9.61, 2.54, 15.66], [7.21, 6.33, 16.82], [7.22, 3.22, 16.92], [9.61, 8.19, 17.42], [9.59, 5.01, 17.55], [9.62, 2.57, 18.73], [7.22, 8.91, 18.82], [7.22, 4.42, 19.32], [7.22, 1.21, 19.41], [9.61, 8.3, 20.65], [9.6, 5.09, 20.69], [9.61, 0.6, 21.24], [7.21, 6.94, 21.31], [7.21, 4.51, 22.48], [7.21, 1.32, 22.61], [9.6, 6.31, 23.09], [9.6, 3.12, 23.18], [7.2, 6.95, 24.43], [9.6, 0.73, 24.46], [2.72, 2.4, 13.27]]}, "run_times": ["search for forms and paths on the learned potential PET-MAD (167 atoms): 7,160 s on 16 vCPUs (Intel Xeon).", "r²SCAN relaxations of forms, paths and saddles in the DFT code, 14 runs (95 to 167 atoms): 109 to 751 s each on 8 vCPUs (AMD EPYC, AMD EPYC 9755, Intel Xeon).", "force constants on the learned potential PET-MAD, from which DFT's optimiser starts, 35 runs (167 atoms): 37 to 180 s each on 8 vCPUs (AMD EPYC, Intel Xeon).", "search for forms and paths on the learned potential PET-MAD, 13 runs (95 to 167 atoms): 3 to 945 s each on 8 vCPUs (AMD EPYC, Intel Xeon).", "r²SCAN relaxations of forms, paths and saddles in the DFT code, 38 runs (167 atoms): 9 to 100 s each on one H100.", "r²SCAN single point, with a search for lower electronic states, in the DFT code, 17 runs (167 to 168 atoms): 29 to 39 s each on one H100.", "PBEsol stresses of the perfect crystal, for its lattice, in the DFT code (6 atoms): 51 s on 16 vCPUs (AMD EPYC).", "PBEsol single point, with a search for lower electronic states, in the DFT code, 6 runs (167 to 168 atoms): 17 to 23 s each on one H100.", "RPBE stresses of the perfect crystal, for its lattice, in the DFT code (6 atoms): 49 s on 16 vCPUs (AMD EPYC).", "RPBE single point, with a search for lower electronic states, in the DFT code, 6 runs (167 to 168 atoms): 19 to 31 s each on one H100.", "r²SCAN single point, with a search for lower electronic states, in the DFT code, 7 runs (95 to 96 atoms): 247 to 473 s each on 8 vCPUs (AMD EPYC, AMD EPYC 9755).", "PBEsol single point, with a search for lower electronic states, in the DFT code, 3 runs (95 to 96 atoms): 120 to 130 s each on 8 vCPUs (AMD EPYC).", "RPBE single point, with a search for lower electronic states, in the DFT code, 3 runs (95 to 96 atoms): 129 to 149 s each on 8 vCPUs (AMD EPYC, AMD EPYC 9755)."]}